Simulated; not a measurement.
{"formula": "LaNiPdAs2", "space_group": "P4/nmm", "property": "orbital make-up of the electronic states", "method": {"name": "r²SCAN, with Löwdin's projections of the states", "program": "our DFT code", "known_error": "In our tests on 61 crystals, our DFT code and VASP agreed within 0.05 eV on a centre and 1 point on a share nine times in ten, but another choice of orbitals often changes a share by 10 to 60% of itself, and typically moves a centre by 0.1 eV, or by 0.3 for an early metal's d and 0.7 for a metal's p."}, "notes": ["Our DFT code projects the states on free atoms' orbitals, made orthogonal by Löwdin's method, and our own script averages over energy, so counts and shares are approximate.", "A shell's centre is the mean energy of the middle 80% of its filled states, over all its element's atoms, and its marks are the means around their 10% and 90% points. Its count includes its share of the bonds, so a formally empty shell has one too.", "Energies are from the Fermi level, and states are counted down to −12 eV, or −17 for La 5d, As 4s and As 4p. A shell may have gaps between its marks, so its centre is a mean and needn't be a level. Weight in a distant band can pull a mark far out, and the centre too.", "Densities of states are of both spins, and are converged to about 5%, except beside narrow peaks and in dips. Those at the Fermi level are averaged over about 0.1 eV, so beside a steep edge they take in its tail.", "The rest of the states lies in shells that aren't named, such as most elements' outer s, or in no orbital, as between the atoms. Most metals' empty p shells aren't projected on, so their neighbours' counts and shares take in part of that weight.", "The d shell of La is wide enough to take in part of the neighbours' states, so its weight in the filled states and at the Fermi level can be too high.", "The f shell of La is empty in the free atom, so its count is mixed in from other states, and its weight in the filled states and at the Fermi level depends much on the projection."], "structure": {"origin_choice": 2, "cell": {"a": 4.36, "c": 9.581}, "sites": [["La", "2c", 0.25, 0.25, 0.2562], ["Ni", "2c", 0.25, 0.25, 0.6064], ["Pd", "2a", 0.75, 0.25, 0], ["As", "2b", 0.75, 0.25, 0.5], ["As", "2c", 0.25, 0.25, 0.8539]], "relaxed_in": "r²SCAN", "starting_structure": "a guess, made by putting other elements into another crystal's structure, and relaxing or resizing it with learned potentials"}, "values": {"filled_shells": {"La 5d": {"electrons_per_atom": 2.2, "centre_eV": null, "lower_mark_eV": null, "upper_mark_eV": -0.6}, "La 4f": {"electrons_per_atom": 0.2, "centre_eV": -2.1, "lower_mark_eV": -5.5, "upper_mark_eV": -0.3}, "Ni 3d": {"electrons_per_atom": 8.8, "centre_eV": -2.37, "lower_mark_eV": -4.1, "upper_mark_eV": -1.2}, "Pd 4d": {"electrons_per_atom": 9.3, "centre_eV": -3.22, "lower_mark_eV": -5.0, "upper_mark_eV": -1.3}, "As 4s": {"electrons_per_atom": 1.6, "centre_eV": -11.58, "lower_mark_eV": -12.7, "upper_mark_eV": -6.6}, "As 4p": {"electrons_per_atom": 3.6, "centre_eV": -3.9, "lower_mark_eV": -6.0, "upper_mark_eV": -1.0}}, "states_at_the_fermi_level_per_eV_per_atom": 0.36, "mean_states_per_eV_per_atom_in_ranges_from_the_fermi_level": {"−1.5 to 0 eV": 0.6, "−0.3 to 0 eV": 0.37, "0 to 0.3 eV": 0.41, "0 to 1.5 eV": 0.34}, "shares_at_the_fermi_level_percent": {"As 4p": 33, "Ni 3d": 20, "Pd 4d": 20, "La 5d": 15, "La 4f": 5, "As 4s": 3, "the rest": 4}, "states_at_the_fermi_level_per_eV_per_atom_of_its_element": {"La 5d": 0.27, "La 4f": 0.083, "Ni 3d": 0.36, "Pd 4d": 0.36, "As 4s": 0.023, "As 4p": 0.3}}, "ground_state": {"method": "r²SCAN", "program": "our DFT code", "energy_above_hull_meV_per_atom": 0, "magnetic_order": "none"}, "notes_on_the_results": {"notes": ["Part of La 5d lies far down, among the s bands, which pull its lower mark down to −9.5 eV, and can pull its centre too, which comes out at −3.18 eV, so neither is given as a value.", "Within 1.5 eV of the Fermi level the density of states, per eV and atom and averaged over about 0.1 eV, is highest (0.80) at −1.45 eV. Within 1.5 eV of the Fermi level it is lowest (0.21) at +1.05 eV."]}, "run_times": {"this_property": ["Our DFT code, r²SCAN single point with density of states (10 atoms, 256 k-points, 1,575-point k-mesh for the density of states): 18 s on 16 vCPUs (AMD EPYC)."]}}